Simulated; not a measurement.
{"material": "R-3m KLaS₂(10-14) on P-4m2 InGaAs₂(100) [zincblende (110)]", "family": "junctions of semiconductors and insulators", "design": {"substrate": "InGaAs2", "film": "KLaS2", "fit": 1}, "method": "One abrupt interface between two stoichiometric slabs in vacuum, at 0 K, with the film strained to the substrate. Indices are on the axes of each space group's standard setting. Each crystal was relaxed beforehand in r²SCAN+rVV10 in VASP. The learned potential PET-MAD ranked its faces and endings, and with D3 chose the arrangement, and but for magnetic metals and some other magnets set the film's thinning and inner displacements and each slab's far face, which DFT holds as they are. r²SCAN+rVV10 in our DFT code (PAW, 480 eV, dipole correction) relaxed up to 6 Å on each side of the interface, and the same atoms of each slab alone, for up to three pairs of endings. The values are those of the pair with the highest work of separation less the cost of its two cuts, which is the potential's less what the bare slabs gain in DFT. Band edges are those of the unstrained bulk crystals in HSE06, plus any spin–orbit shift from r²SCAN in VASP, lined up by the atoms' potentials in each slab's middle, and followed to the interface along any field there.", "check_against_measurements": {"summary": "The valence offsets were compared with published measurements on 103 pairs, whatever face was measured, and the conduction offsets on 40, many of them derived from measured gaps. They were 0.91 and 0.93 eV off (root mean square). Half of the valence offsets were within 0.38 eV, but 19 missed by over 1 eV, and the worst by 3.9 eV. Sorted afterwards, those with a face that is said to be made neutral by a partly filled plane, or with a warning of a field, did no better than predicting no change, and those with a gap of over 6 eV were about 1.2 eV off. The work and the dipole are unchecked. About a fifth of the library was added after this comparison: most of its magnets, ordered alloys and semimetals, every crystal of over 24 atoms, and those with Pr, Nd or a noble gas.", "properties": {"valence offset": {"bar": "missed, with a mean error in a change of 0.92 eV, against a bar of 0.35 and 1.76 for predicting no change", "least_change_taken_as_resolved": "0.95 eV"}, "conduction offset": {"bar": "missed, with a mean error in a change of 0.70 eV, against a bar of 0.35 and 1.42 for predicting no change", "least_change_taken_as_resolved": "0.95 eV"}}}, "known_limit": "Our DFT code often warns that a k-mesh, which is shifted off Γ, lacks the crystal's symmetry. For 107 bulk crystals with that warning, the HSE06 gaps were within 0.1 eV of VASP's. Its effect on the slabs is untested.", "warnings": ["Under this face, InGaAs₂'s ordered cell has planes with unlike shares of In and Ga, where a random alloy's are alike. So its bare levels and the values belong to this ordering and ending, and needn't be the alloy's.", "InGaAs₂ is a small ordered cell, which stands for a crystal whose mixed atoms are usually disordered. Its gap and band edges may differ from a random one's by a few tenths of an eV.", "Nothing tests how far the two crystals would react in time, or whether this interface could be grown. Other faces, endings or oxygen contents can give very different values."], "substrate": {"formula": "InGaAs2", "space_group": "P-4m2", "lattice_lengths_A": [4.129, 4.129, 5.929], "face": "(100)", "cells_in_the_ending": 1, "outer_planes_before_relaxing": "InAs, GaAs at 2.1 Å", "on_the_relaxed_bare_face": "each element's outermost atom lies at a depth of 0.0 Å for As, 0.6 Å for In and 2.2 Å for Ga", "hse06_gap_eV": 0.56, "r2scan_rvv10_gap_without_spin_orbit_coupling_eV": 0.33, "spin_orbit_coupling_included": true, "bare_ionisation_energy_eV": 4.96, "bare_electron_affinity_eV": 4.4}, "film": {"formula": "KLaS2", "space_group": "R-3m", "lattice_lengths_A": [4.272, 4.272, 21.785], "face": "(10-14)", "cells_in_the_ending": 1, "outer_planes_before_relaxing": "KLaS, S at 0.3 Å", "on_the_relaxed_bare_face": "each element's outermost atom lies at a depth of 0.0 Å for S, 0.0 Å for K and 0.3 Å for La", "note": "The lattice lengths are the unstrained crystal's, and the bare levels the strained film's.", "hse06_gap_eV": 3.45, "r2scan_rvv10_gap_without_spin_orbit_coupling_eV": 2.95, "spin_orbit_coupling_included": true, "bare_ionisation_energy_eV": 5.42, "bare_electron_affinity_eV": 1.98}, "fit": "2 cells of KLaS₂(10-14) on 3 of InGaAs₂(100), with [1-210] along [010], in 73.4 Å² and 120 atoms; the film is strained by +1.3% and −3.4% in the plane and +0.6% along its normal", "values": {"valence_offset_eV": -1.88, "conduction_offset_eV": 1.01, "work_of_separation_J_per_m2": 0.57, "shortest_distance_across_A": 2.63, "interface_dipole_eV": -1.41, "alignment": "straddling (type I), with the lower conduction edge in InGaAs₂ and the higher valence edge in InGaAs₂"}, "standard_errors": {}, "definitions": {"valence_offset_eV": "The film's valence edge less the substrate's.", "conduction_offset_eV": "The film's conduction edge less the substrate's.", "work_of_separation_J_per_m2": "The energy to part the interface into two relaxed slabs, with the film still strained.", "shortest_distance_across_A": "The shortest distance between an atom of the substrate and one of the film.", "interface_dipole_eV": "How far joining raises the film's levels against the substrate's, from where a common vacuum level puts them."}, "search": ["the learned potential PET-MAD, with D3's dispersion, relaxed 32 placings of 2 pairs of endings, and has a work of separation of 0.53 J/m² for this one", "InGaAs₂ ends, before relaxing and in one cell of its face, in InAs, GaAs at 2.1 Å", "KLaS₂ ends, before relaxing and in one cell of its face, in KLaS, S at 0.3 Å", "InGaAs₂'s indices are on its ordered cell's axes, and its (100) is the (110) face of its parent zincblende"], "other_endings": ["in the same DFT with InGaAs₂ ending in GaAs, InAs at 2.1 Å, which ranks 0.09 J/m² behind: valence offset −1.32 eV, conduction offset +1.57 eV, dipole −1.08 eV and work of separation 0.47 J/m², with a bare ionisation energy of 5.18 eV for InGaAs₂ and S–Ga nearest across (its joined cell's furthest atom, of S, moved 0.89 Å; less sure, for the start of a reaction or of mixing)"], "bonding": "shortest distance across 2.63 Å (S–In, the film's atom first); contacts within 1.17 times their covalent radii and 0.7 Å of both atoms' shortest: S–In 2.7 per nm² at 2.63–2.79 Å, La–As 2.7 per nm² at 2.99–3.31 Å, K–As 2.7 per nm² at 3.05–3.70 Å", "structure": {"cell_A": [[4.129, 0.0, 0.0], [0.0, 17.787, 0.0], [0.0, 0.0, 56.0]], "symbols": "Ga As In As Ga As In As Ga As In As Ga As In As Ga As In As Ga As In As Ga As In As Ga As In As Ga As In As Ga As In As Ga As In As Ga As In As Ga As In As Ga As In As Ga As In As Ga As In As Ga As In As Ga As In As S K La S S K La S S K La S S K La S S K La S S K La S S K La S S K La S S K La S S K La S S K La S S K La S", "substrate_atoms": 72, "positions_from_the_learned_potential_A": [[2.06, 2.57, 8.09], [4.12, 1.47, 7.33], [0.0, 0.03, 9.56], [2.06, 4.35, 9.76], [2.07, 2.94, 11.8], [0.0, 1.56, 11.73], [0.0, 0.0, 13.83], [2.06, 4.33, 13.83], [2.06, 2.96, 15.9], [0.0, 1.6, 15.9], [0.0, 0.0, 17.96], [2.06, 4.33, 17.96], [2.06, 2.96, 20.03], [0.0, 1.6, 20.03], [0.0, 0.0, 22.09], [2.06, 4.33, 22.09], [2.06, 2.96, 24.15], [0.0, 1.6, 24.15], [0.0, 17.78, 26.2], [2.06, 4.36, 26.18], [2.06, 3.05, 28.25], [4.13, 1.66, 28.28], [4.12, 17.42, 29.85], [2.06, 4.28, 30.32], [2.06, 8.5, 8.09], [4.12, 7.4, 7.33], [0.0, 5.96, 9.56], [2.06, 10.27, 9.76], [2.07, 8.87, 11.8], [0.0, 7.49, 11.73], [0.0, 5.93, 13.83], [2.06, 10.26, 13.83], [2.06, 8.89, 15.9], [0.0, 7.53, 15.9], [0.0, 5.93, 17.96], [2.06, 10.26, 17.96], [2.06, 8.89, 20.03], [0.0, 7.53, 20.03], [0.0, 5.93, 22.09], [2.06, 10.26, 22.09], [2.06, 8.89, 24.15], [0.0, 7.53, 24.15], [4.13, 5.97, 26.26], [2.06, 10.3, 26.16], [2.07, 8.97, 28.21], [4.13, 7.61, 28.29], [4.12, 5.92, 30.28], [2.06, 10.05, 30.36], [2.06, 14.43, 8.09], [4.12, 13.33, 7.33], [0.0, 11.89, 9.56], [2.06, 16.2, 9.76], [2.07, 14.8, 11.8], [0.0, 13.42, 11.73], [0.0, 11.86, 13.83], [2.06, 16.19, 13.83], [2.06, 14.82, 15.9], [0.0, 13.46, 15.9], [0.0, 11.86, 17.96], [2.06, 16.19, 17.96], [2.06, 14.82, 20.03], [0.0, 13.46, 20.03], [0.0, 11.86, 22.09], [2.06, 16.19, 22.09], [2.06, 14.82, 24.15], [0.0, 13.46, 24.15], [4.13, 11.9, 26.27], [2.07, 16.17, 26.23], [2.06, 14.78, 28.28], [4.13, 13.43, 28.43], [4.13, 11.58, 30.36], [2.06, 16.03, 30.43], [2.05, 10.31, 48.67], [4.12, 16.74, 48.62], [4.12, 12.18, 48.43], [2.06, 14.23, 48.39], [4.12, 12.36, 45.62], [2.06, 9.92, 45.5], [2.06, 14.4, 45.52], [4.12, 16.4, 45.35], [2.05, 14.47, 42.61], [4.12, 12.04, 42.44], [4.12, 16.49, 42.44], [2.06, 9.61, 42.28], [4.12, 16.58, 39.53], [2.06, 14.15, 39.36], [2.06, 9.7, 39.36], [4.12, 11.71, 39.2], [2.06, 9.79, 36.42], [4.12, 16.24, 36.43], [4.12, 11.8, 36.21], [2.06, 13.76, 36.13], [4.12, 12.07, 33.16], [2.04, 9.31, 33.3], [2.06, 14.18, 33.22], [4.12, 16.0, 33.44], [2.05, 1.42, 48.67], [4.12, 7.85, 48.62], [4.12, 3.29, 48.43], [2.06, 5.34, 48.39], [4.12, 3.47, 45.62], [2.06, 1.03, 45.5], [2.06, 5.51, 45.52], [4.12, 7.5, 45.35], [2.05, 5.58, 42.61], [4.12, 3.15, 42.44], [4.12, 7.6, 42.44], [2.06, 0.72, 42.28], [4.12, 7.69, 39.53], [2.06, 5.25, 39.36], [2.06, 0.81, 39.36], [4.12, 2.82, 39.2], [2.06, 0.89, 36.5], [4.12, 7.31, 36.29], [4.12, 2.89, 36.33], [2.05, 4.93, 36.15], [4.12, 2.9, 33.51], [2.06, 0.56, 33.24], [2.06, 4.85, 33.24], [4.12, 6.84, 32.78]], "relaxed_positions_A": [[2.06, 2.57, 8.09], [4.12, 1.47, 7.33], [0.0, 0.03, 9.56], [2.06, 4.35, 9.76], [2.07, 2.94, 11.8], [0.0, 1.56, 11.73], [0.0, 0.0, 13.83], [2.06, 4.33, 13.83], [2.06, 2.96, 15.9], [0.0, 1.6, 15.9], [0.0, 0.0, 17.96], [2.06, 4.33, 17.96], [2.06, 2.96, 20.03], [0.0, 1.6, 20.03], [0.0, 0.0, 22.09], [2.06, 4.33, 22.09], [2.06, 2.96, 24.15], [0.0, 1.6, 24.15], [-0.0, 17.79, 26.21], [2.06, 4.35, 26.18], [2.06, 3.05, 28.26], [4.13, 1.65, 28.3], [4.12, 17.39, 29.87], [2.06, 4.29, 30.32], [2.06, 8.5, 8.09], [4.12, 7.4, 7.33], [0.0, 5.96, 9.56], [2.06, 10.27, 9.76], [2.07, 8.87, 11.8], [0.0, 7.49, 11.73], [0.0, 5.93, 13.83], [2.06, 10.26, 13.83], [2.06, 8.89, 15.9], [0.0, 7.53, 15.9], [0.0, 5.93, 17.96], [2.06, 10.26, 17.96], [2.06, 8.89, 20.03], [0.0, 7.53, 20.03], [0.0, 5.93, 22.09], [2.06, 10.26, 22.09], [2.06, 8.89, 24.15], [0.0, 7.53, 24.15], [4.13, 5.96, 26.26], [2.06, 10.3, 26.16], [2.06, 8.97, 28.21], [4.13, 7.6, 28.29], [4.12, 5.93, 30.31], [2.06, 10.05, 30.35], [2.06, 14.43, 8.09], [4.12, 13.33, 7.33], [0.0, 11.89, 9.56], [2.06, 16.2, 9.76], [2.07, 14.8, 11.8], [0.0, 13.42, 11.73], [0.0, 11.86, 13.83], [2.06, 16.19, 13.83], [2.06, 14.82, 15.9], [0.0, 13.46, 15.9], [0.0, 11.86, 17.96], [2.06, 16.19, 17.96], [2.06, 14.82, 20.03], [0.0, 13.46, 20.03], [0.0, 11.86, 22.09], [2.06, 16.19, 22.09], [2.06, 14.82, 24.15], [0.0, 13.46, 24.15], [4.13, 11.89, 26.27], [2.06, 16.17, 26.22], [2.06, 14.78, 28.27], [4.13, 13.41, 28.43], [4.13, 11.57, 30.39], [2.06, 15.98, 30.42], [2.06, 10.31, 48.69], [4.12, 16.74, 48.64], [4.12, 12.18, 48.45], [2.06, 14.23, 48.41], [4.12, 12.36, 45.64], [2.06, 9.92, 45.52], [2.06, 14.4, 45.54], [4.12, 16.4, 45.37], [2.05, 14.47, 42.63], [4.12, 12.04, 42.46], [4.12, 16.49, 42.46], [2.06, 9.61, 42.3], [4.12, 16.58, 39.55], [2.06, 14.14, 39.38], [2.06, 9.7, 39.38], [4.12, 11.71, 39.22], [2.06, 9.79, 36.42], [4.12, 16.25, 36.44], [4.12, 11.81, 36.24], [2.06, 13.76, 36.12], [4.12, 12.08, 33.13], [2.05, 9.3, 33.3], [2.06, 14.2, 33.22], [4.12, 16.02, 33.44], [2.06, 1.42, 48.69], [4.12, 7.85, 48.64], [4.12, 3.29, 48.45], [2.06, 5.34, 48.41], [4.12, 3.47, 45.64], [2.06, 1.03, 45.52], [2.06, 5.51, 45.54], [4.12, 7.5, 45.37], [2.05, 5.58, 42.63], [4.12, 3.15, 42.46], [4.12, 7.59, 42.46], [2.06, 0.71, 42.3], [4.12, 7.68, 39.55], [2.06, 5.25, 39.38], [2.06, 0.81, 39.38], [4.12, 2.82, 39.22], [2.06, 0.9, 36.51], [4.12, 7.32, 36.3], [4.12, 2.89, 36.34], [2.06, 4.94, 36.14], [4.12, 2.92, 33.51], [2.06, 0.58, 33.25], [2.06, 4.85, 33.25], [4.12, 6.85, 32.77]], "largest_force_eV_per_A": 0.073}, "run_times": ["structure search with the learned potential PET-MAD and D3 (120 atoms): 232 s on 16 vCPUs (AMD EPYC).", "r²SCAN+rVV10 potentials and edges of a bulk crystal in our DFT code, 2 runs (4 atoms): 6 to 7 s each on 16 vCPUs (AMD EPYC).", "HSE06 band edges of a bulk crystal in our DFT code, 2 runs (4 atoms): 7 to 8 s each on 16 vCPUs (AMD EPYC).", "r²SCAN+rVV10 relaxation of a slab in our DFT code, 5 runs (48 to 120 atoms): 56 to 323 s each on 16 vCPUs (AMD EPYC).", "r²SCAN+rVV10 single point of a slab in our DFT code, 5 runs (48 to 120 atoms): 36 to 185 s each on 16 vCPUs (AMD EPYC, Intel Xeon)."]}